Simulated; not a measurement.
{"material": "P-4m2 HgCdTe₂(001) [zincblende (100)] on P2₁2₁2₁ Tl₂S₅(001)", "family": "junctions of semiconductors and insulators", "design": {"substrate": "Tl2S5", "film": "HgCdTe2", "fit": 1}, "method": "Our DFT code. r²SCAN+rVV10 with PAW at 480 eV and a dipole correction, on two stoichiometric slabs that meet at one interface, in vacuum. A metal's slab is about 12 Å thick, and another's about 18 to 22 Å, or less in the densest crystals. The learned potential PET-MAD, with D3, thins the strained film, relaxes each slab's far face, and searches the placings of a few stored endings. It moves a magnetic metal, and some other magnets, only as a whole, and those thin as a usual metal does. For up to three pairs of endings, DFT then relaxes up to 6 Å on each side of the interface, with the rest of the film rigid, and the same atoms of each slab alone. The values are those of the pair with the highest work of separation less the cost of its two cuts, which is the potential's less what the bare slabs gain in DFT. Band edges are the unstrained bulk crystals' in HSE06, plus spin–orbit shifts from r²SCAN in VASP where an element is as heavy as Cu (in a magnet, only with Se, Br, Te or I). They are lined up by the atoms' potentials in each slab's middle, and followed to the interface along any field there. Where a metal's carriers enter r²SCAN's own bands, they are read just behind the relaxed atoms. The crystals were relaxed once beforehand in VASP's r²SCAN+rVV10, and PET-MAD ranked their faces.", "check_against_measurements": {"summary": "The valence offsets were compared with published measurements on 103 pairs, whatever face was measured, and the conduction offsets on 40, many of them derived from measured gaps. They were 0.91 and 0.93 eV off (root mean square). Half of the valence offsets were within 0.38 eV, but 19 missed by over 1 eV, and the worst by 3.9 eV. Sorted afterwards, those with a face that is said to be made neutral by a partly filled plane, or with a warning of a field, did no better than predicting no change, and those with a gap of over 6 eV were about 1.2 eV off. The work and the dipole are unchecked. About a fifth of the library was added after this comparison: most of its magnets, ordered alloys and semimetals, every crystal of over 24 atoms, and those with Pr, Nd or a noble gas.", "properties": {"valence offset": {"bar": "missed, with a mean error in a change of 0.92 eV, against a bar of 0.35 and 1.76 for predicting no change", "least_change_taken_as_resolved": "0.95 eV"}, "conduction offset": {"bar": "missed, with a mean error in a change of 0.70 eV, against a bar of 0.35 and 1.42 for predicting no change", "least_change_taken_as_resolved": "0.95 eV"}}}, "no_result": "The band edges of bulk Tl₂S₅ couldn't be calculated, so no DFT was run on the interface. The electrons did not reach self-consistency.", "run_times": ["structure search with the learned potential PET-MAD and D3 (74 atoms): 184 s on 16 vCPUs (AMD EPYC).", "r²SCAN+rVV10 potentials and edges of a bulk crystal in our DFT code, 2 runs (4 to 28 atoms): 4 to 10 s each on 16 vCPUs (AMD EPYC).", "HSE06 band edges of a bulk crystal in our DFT code (28 atoms): 12 s on 60 vCPUs (AMD EPYC).", "HSE06 band edges of a bulk crystal in our DFT code (4 atoms): 8 s on 16 vCPUs (AMD EPYC)."]}